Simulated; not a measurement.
{"formula": "Ca3AlP3", "space_group": "Cmce", "property": "orbital make-up of the electronic states", "method": {"name": "r²SCAN, with Löwdin's projections of the states", "program": "our DFT code", "known_error": "In our tests on 61 crystals, our DFT code and VASP agreed within 0.05 eV on a centre and 1 point on a share nine times in ten, but another choice of orbitals often changes a share by 10 to 60% of itself, and typically moves a centre by 0.1 eV, or by 0.3 for an early metal's d and 0.7 for a metal's p."}, "notes": ["Our DFT code projects the states on free atoms' orbitals, made orthogonal by Löwdin's method, and our own script averages over energy, so counts and shares are approximate.", "A shell's centre is the mean energy of the middle 80% of its filled states, over all its element's atoms, and its marks are the means around their 10% and 90% points. Its count includes its share of the bonds, so a formally empty shell has one too.", "Energies are from the valence-band top, and states are counted down to −17 eV. A shell may have gaps between its marks, so its centre is a mean and needn't be a level. Weight in a distant band can pull a mark far out, and the centre too.", "The shares of the highest filled and the lowest empty state are means over any states that are degenerate with them. Those within 0.3 eV can differ, since a flatter band nearby can outweigh that state.", "The rest of the states lies in shells that aren't named, such as most elements' outer s, or in no orbital, as between the atoms. Most metals' empty p shells aren't projected on, so their neighbours' counts and shares take in part of that weight.", "The empty d shell of Ca is projected on for the shares, and not for the counts.", "The d shell of Ca is wide enough to take in part of the neighbours' states, so its weight in the filled states can be too high.", "The remaining notes are on the crystal's structure and ground state.", "The gap in r²SCAN is typically 20 to 30% too narrow, by our tests."], "caution": "The crystal's structure or ground state is in some doubt; see the notes after the results.", "values": {"filled_shells": {"Al 3p": {"electrons_per_atom": 2.0, "centre_eV": null, "lower_mark_eV": null, "upper_mark_eV": -1.7}, "P 3p": {"electrons_per_atom": 4.7, "centre_eV": -1.52, "lower_mark_eV": -3.7, "upper_mark_eV": -0.4}}, "shares_within_0.3_eV_of_the_valence_band_top_percent": {"P 3p": 84, "Ca 3d": 12, "Al 3p": 1, "the rest": 3}, "shares_within_0.3_eV_of_the_conduction_band_bottom_percent": {"Ca 3d": 74, "P 3p": 8, "Al 3p": 2, "the rest": 17}, "shares_of_the_highest_filled_state_percent": {"P 3p": 86, "Ca 3d": 8, "Al 3p": 1, "the rest": 5}, "shares_of_the_lowest_empty_state_percent": {"Ca 3d": 75, "P 3p": 7, "the rest": 18}}, "structure": {"cell": {"a": 17.89, "b": 6.213, "c": 11.785}, "sites": [["Ca", "8f", 0, 0.1696, 0.1515], ["Ca", "16g", 0.1785, 0.1831, 0.8678], ["Al", "8d", 0.4142, 0, 0], ["P", "8f", 0, 0.2159, 0.3953], ["P", "16g", 0.1596, 0.2135, 0.6213]], "relaxed_in": "r²SCAN", "starting_structure": "a guess, made by putting other elements into another crystal's structure, and relaxing or resizing it with learned potentials"}, "ground_state": {"method": "r²SCAN", "program": "our DFT code", "energy_above_hull_meV_per_atom": 23, "magnetic_order": "none"}, "notes_on_the_results": {"notes": ["Part of Al 3p lies far down, among the s bands, which pull its lower mark down to −9.6 eV, and can pull its centre too, which comes out at −5.11 eV, so neither is given as a value.", "The remaining notes are on the crystal's structure and ground state.", "The crystal lies 23 meV per atom above another structure of this formula, one built by analogy with a form of Ca₃InP₃, in space group Pnma."]}, "run_times": {"this_property": ["Our DFT code, r²SCAN single point with density of states, 2 runs (28 atoms, 75 k-points, 500-point k-mesh for the density of states): 69 to 75 s each on 16 vCPUs (AMD EPYC).", "Of these, the runs added for the analysis of the shells (methods run: r²SCAN) used 20 vCPU-minutes.", "Of these, the runs added for the analysis of the band edges (methods run: r²SCAN) used 18 vCPU-minutes.", "A calculation may also rest on runs that weren't added for it."]}}